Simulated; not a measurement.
{"film": "amorphous In₂O₃", "defect": "one added F", "series": "Added F atoms in amorphous In₂O₃, from site to site", "method": "Plane-wave PAW DFT in our DFT code, at the one k-point (¼, ¼, ¼) and at the film's own fixed lattice. r²SCAN found the structures, with the middle of a smooth cutoff at 330 eV in the searches and then at 540 eV. HSE06, DD-PBE0 and HISS are single points at those structures, at 510 eV. DD-PBE0 has 1/ε∞ = 0.243 of exact exchange, by the film's calculated ε∞, and HISS is a double range-separated hybrid. An even number of electrons was relaxed without spin, and then tested for a lower magnetic state in r²SCAN, but not in the hybrids. \"HSE06, relaxed\" is no single point, but has each structure converged again in HSE06. At each charge DFT relaxed starting structures about the site. Where a first round of those gave a form of the wanted sort, with an even number of electrons, a learned potential proposed more. The lowest form of that sort was taken, which needn't be the lowest in the cell. Where hops were searched, it then settled, step by step, into any lower minimum that it reaches with its charge kept, either over less than 0.2 eV or, if that minimum is no hop away, by a way no higher than its lowest hop. The film wasn't annealed about it. Only the ion F⁻ was searched, between the film's atoms or in the place of an O that it pushes out. The first starts lay within about 3.5 Å of the chosen O, and were followed wherever they relaxed to. A hop moves the defect by over 1.5 Å, or changes which anions are bonded to each other. It keeps its charge all the way, and in r²SCAN has a barrier back of at least 0.15 eV. Ways on which the charge leaves for a band weren't aimed at, and don't count. A move of under 2.5 Å counts only if the ion both loses a metal and gains one. Changing places with an O was hardly searched. A hop may only cross the void that it's in, and leaving that can take several times as much, so the lowest doesn't show how mobile it is. A hop's barrier is r²SCAN's highest saddle over the start, with no zero-point energy or correction for images. Where it has several, those within 0.1 eV of that one were tested too, and some lower ones, as where its prefactor is large. Its rate adds the waiting time over any of them that lengthens the wait by a quarter or more in some method. An untested one may still be the slowest. A rate is along that one way, and counts no time in any minimum but the start. A hop's end may fall further. A single hop may be undone, so these aren't the activation energies of diffusion. Climbing-image nudged elastic bands (NEBs) ran towards the likeliest neighbouring minima. A saddle was sought at each hump, and any that converged was relaxed down both sides, until saddles, or NEBs with no hump, joined the two ends, or a few rounds had run. The lowest hops found are given, with each sort of end in turn. Rates are from harmonic transition-state theory with quantum modes and no thermal expansion, times Skodje and Truhlar's tunnelling factor for a parabolic barrier. A prefactor is one saddle's rate divided by exp(−barrier/kT), so it includes the zero-point energy, which the barrier leaves out. Every method's rate has r²SCAN's prefactor, in which any other mode within 15 cm⁻¹ of zero counts as 15. The modes are the whole cell's, at the lower cutoff. Structures and charges are r²SCAN's. A way that was still unjoined after a few rounds of NEBs was dropped, unless those put it under every joined hop, in which case more were run. In, Ga and Zn count as bonded to O, F or N within 2.65, 2.35 and 2.5 Å, and to Cl within 0.35 more. Two anions are bonded within 2.1 Å, or 2.3 with Cl. A metal's count of O leaves out an added O₂. Its bond to O is broken or made if it passes that length by 0.15 Å on both sides.", "film's_making": "The film is modelled by 7 cubic, periodic and stoichiometric cells of 180 atoms, with no surface and no hydrogen of their own. A learned potential cooled each from a melt, at 30 K/ps from 1,900 to 700 K, at no pressure. Most compositions were cooled more slowly, but those like this one then tend to crystallise. 5 more of this film's cells were dropped for beginning to crystallise. r²SCAN relaxed the cells to zero pressure, though a cube keeps a shear stress of about 1 GPa, and aged them: it put a vacancy (neutral, and +2) or a proton at each O, or a hydride beside each metal atom, relaxed, undid that and relaxed again, and kept any form that was over 0.04 eV lower with no O–O or metal–metal bond. A wider search can still find lower ones. A sputtered or ALD film isn't made so, and its structure may differ.", "known_errors": "At 14 sites of seven such defects in two compositions, r²SCAN's search was repeated with about twice the starts and paths. Two, of F and Cl in an O's place, found lower starts and hadn't ended. Of the others' 14 lowest barriers, eight stayed within 0.05 eV, and six fell, by 3 to 23%, so a lower hop is often missed. Converged again in cells four times as large, in r²SCAN at the lower cutoff, 13 barriers moved by 0.06 eV (root mean square; 4% of their mean), and one of them by about 20%. Another, which moves 26 atoms, didn't converge there. At the same structures, 94 r²SCAN barriers, none of them O₂'s, differed in VASP by 0.05 eV (root mean square; 4% of their mean), and the oxide ion's by 9%. Against the RPA at the same structures, 131 barriers of F, Cl, N₂ and the oxide ion differed by 8% in r²SCAN, 4% in HSE06, 5% in DD-PBE0 and 14% in HISS (root mean squares, over their mean of 1.3 eV). These defects' prefactors weren't tested, and nor was the harmonic approximation.", "lab_check": "We know of no measured barrier or rate that is surely this defect's, so these values are unchecked.", "cell": {"atoms": "In72 O108", "side_Å": 13.46, "film's_density_g/cm³": 6.77}, "site": "cell 3, site 153, an O that was chosen at random, apart from its cell's others", "charges": [{"charge": "−1", "start": {"it_is": "a fluoride ion", "its_anions": [{"atom": "F", "its_metals_(and_how_many_O_each_has)": "In at 2.30 Å (5 O), In at 2.33 Å (5 O), In at 2.35 Å (4 O)", "Bader_charge_e": -0.82}]}, "search": "21 relaxations at neighbouring places, 20 NEBs and 21 saddles, some of which may be the same", "hops": [{"hop": "F moves to another place", "its_move_Å": 2.31, "its_metals": {"kept": "In", "lost": "In2", "gained": "In2"}, "saddles_on_the_way": 2, "film's_change": {"furthest_move": "F by 2.31 Å", "move_over_0.5_Å": "1 F, 5 O and 1 In", "bonds_broken": "7 In–O", "bonds_made": "7 In–O"}, "saddle": {"its_unstable_mode_moves_most": "F", "its_anions": [{"atom": "F", "its_metals_(and_how_many_O_each_has)": "In at 2.16 Å (5 O), In at 2.40 Å (5 O), In at 2.43 Å (5 O), In at 2.61 Å (5 O)", "Bader_charge_e": -0.82}], "atoms_within_3.5_Å_of_the_moving_F_xyz": "F 0.00 0.00 0.00; In -0.27 -0.54 2.08; In 0.02 -0.09 -2.39; In 0.40 2.38 0.30; O -0.45 1.86 -1.65; O 1.85 -0.92 -1.48; In 2.39 -0.86 0.60; O -0.88 1.73 1.87; O 1.00 -2.20 1.41; O 1.68 0.31 2.26; O -2.13 -1.30 1.82; O -2.14 -0.38 -2.47; In -2.57 1.55 -1.44", "imaginary_wavenumber_cm⁻¹": 82}, "end": {"it_is": "a fluoride ion", "its_anions": [{"atom": "F", "its_metals_(and_how_many_O_each_has)": "In at 2.13 Å (4 O), In at 2.15 Å (5 O), In at 2.21 Å (5 O)", "Bader_charge_e": -0.8}]}, "end_over_the_start_eV": {"r²SCAN": 0.52, "HSE06": 0.49, "DD-PBE0": 0.5, "HISS": 0.41, "HSE06, relaxed": 0.48}, "barrier_eV": {"r²SCAN": 0.82, "HSE06": 0.9, "DD-PBE0": 0.9, "HISS": 0.99, "HSE06, relaxed": 0.9}, "barrier's_range_across_methods": {"eV": 0.16, "percent_of_their_mean": 18}, "zero-point_change_eV": -0.01, "rates": {"100 °C": {"prefactor_THz": 5.3, "log10_of_the_rate_per_second": {"r²SCAN": 1.6, "HSE06": 0.5, "DD-PBE0": 0.5, "HISS": -0.6, "HSE06, relaxed": 0.5}, "range_in_decades": 2.2}, "250 °C": {"prefactor_THz": 5.1, "log10_of_the_rate_per_second": {"r²SCAN": 4.8, "HSE06": 4.0, "DD-PBE0": 4.0, "HISS": 3.2, "HSE06, relaxed": 4.0}, "range_in_decades": 1.6}, "400 °C": {"prefactor_THz": 5.1, "log10_of_the_rate_per_second": {"r²SCAN": 6.6, "HSE06": 5.9, "DD-PBE0": 5.9, "HISS": 5.3, "HSE06, relaxed": 6.0}, "range_in_decades": 1.2}}}, {"hop": "F moves to another place", "its_move_Å": 3.46, "its_metals": {"kept": "In", "lost": "In2", "gained": "In3"}, "saddles_on_the_way": 1, "film's_change": {"furthest_move": "F by 3.46 Å", "move_over_0.5_Å": "1 F, 2 O and 1 In", "bonds_broken": "1 In–O", "bonds_made": "1 In–O"}, "saddle": {"its_unstable_mode_moves_most": "F", "its_anions": [{"atom": "F", "its_metals_(and_how_many_O_each_has)": "In at 2.19 Å (4 O), In at 2.20 Å (5 O)", "Bader_charge_e": -0.8}], "atoms_within_3.5_Å_of_the_moving_F_xyz": "F 0.00 0.00 0.00; In 0.05 1.88 1.12; In -1.85 -0.95 0.71; O -1.79 1.10 1.43; O 2.54 -0.59 -0.30; O -0.30 -1.24 -2.76; In 1.86 -0.73 -2.32; O -2.91 -0.25 -1.06; O 1.76 2.64 0.35; O -1.74 -2.84 -0.21; O -1.35 -1.85 2.53; In 3.21 1.34 -0.29", "imaginary_wavenumber_cm⁻¹": 28}, "end": {"it_is": "a fluoride ion", "its_anions": [{"atom": "F", "its_metals_(and_how_many_O_each_has)": "In at 2.17 Å (4 O), In at 2.39 Å (6 O), In at 2.47 Å (5 O), In at 2.54 Å (6 O)", "Bader_charge_e": -0.81}]}, "end_over_the_start_eV": {"r²SCAN": 0.42, "HSE06": 0.38, "DD-PBE0": 0.38, "HISS": 0.32, "HSE06, relaxed": 0.38}, "barrier_eV": {"r²SCAN": 0.83, "HSE06": 0.76, "DD-PBE0": 0.76, "HISS": 0.72}, "barrier's_range_across_methods": {"eV": 0.11, "percent_of_their_mean": 15}, "zero-point_change_eV": 0.02, "rates": {"100 °C": {"prefactor_THz": 2.0, "log10_of_the_rate_per_second": {"r²SCAN": 1.1, "HSE06": 2.1, "DD-PBE0": 2.0, "HISS": 2.6}, "range_in_decades": 1.6}, "250 °C": {"prefactor_THz": 2.3, "log10_of_the_rate_per_second": {"r²SCAN": 4.4, "HSE06": 5.1, "DD-PBE0": 5.0, "HISS": 5.5}, "range_in_decades": 1.1}, "400 °C": {"prefactor_THz": 2.5, "log10_of_the_rate_per_second": {"r²SCAN": 6.2, "HSE06": 6.7, "DD-PBE0": 6.7, "HISS": 7.0}, "range_in_decades": 0.9}}, "notes": ["At the saddle, a run in relaxed HSE06 failed."]}], "barriers_of_the_other_hops_that_were_found,_in_r²SCAN_at_the_lower_cutoff_eV": [0.83, 1.07, 1.12, 1.79, 2.08]}], "note_on_the_runs": "A run of rough relaxations has up to four, with the time of all and the steps of the longest.", "run_times": ["rough r²SCAN relaxations of a search, in our DFT code, 6 runs (181 atoms): 121 to 888 s each on 4 vCPUs (AMD EPYC).", "rough r²SCAN bands, with their saddles and descents, in our DFT code, 20 runs (181 atoms): 825 to 13,042 s each on 4 vCPUs (AMD EPYC, AMD EPYC 9755, Intel Xeon).", "r²SCAN saddle search and single point, in our DFT code, 2 runs (181 atoms): 237 to 505 s each on 8 vCPUs (AMD EPYC, AMD EPYC 9755).", "single points in HSE06, DD-PBE0, HISS, with the search for lower states, in our DFT code, 4 runs (181 atoms): 40 to 60 s each on one H100.", "HSE06 saddle search and single point, in our DFT code (181 atoms): 34 s on one H100.", "r²SCAN relaxation and single point, in our DFT code, 2 runs (181 atoms): 198 to 283 s each on 8 vCPUs (AMD EPYC).", "HSE06 relaxation and single point, in our DFT code, 2 runs (181 atoms): 29 to 31 s each on one H100.", "the whole cell's rough r²SCAN force constants, by finite differences, in our DFT code, 3 runs (181 atoms): 227 to 235 s each on one H100."]}